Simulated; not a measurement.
{"formula": "Ba3Ca3Cr2N8", "space_group": "P2_12_12_1", "property": "Bader charges", "method": {"name": "r²SCAN, with Bader's analysis of the density", "program": "our DFT code", "known_error": "In our tests on over 100 crystals, our DFT code's and VASP's mean charges of an element differed by 0.01 e in the median, and by about 0.3 e at most, in perchlorates, where our DFT code's match a calculation with all the electrons."}, "notes": ["Sites are numbered by element in the order of the structure's list, and are given only where an element's atoms differ by 0.05 e or more.", "A Bader charge is not an oxidation state: in a salt it's usually smaller, and in an alloy it also counts how the atoms share the space.", "Our own script averages the atoms' charges, and gives any maximum of the density on a bond between two like atoms of a non-metal or metalloid to those atoms.", "The remaining notes are on the crystal's structure and ground state.", "The gap in r²SCAN is typically 20 to 30% too narrow, by our tests."], "structure": {"cell": {"a": 9.392, "b": 10.01, "c": 11.464}, "sites": [["Ba", "4a", 0.0678, 0.0057, 0.3664], ["Ba", "4a", 0.0711, 0.5142, 0.6288], ["Ba", "4a", 0.1211, 0.7221, 0.8952], ["Ca", "4a", 0.1436, 0.2101, 0.1153], ["Ca", "4a", 0.2099, 0.6257, 0.3561], ["Ca", "4a", 0.2194, 0.1292, 0.6484], ["Cr", "4a", 0.036, 0.8447, 0.6275], ["Cr", "4a", 0.0433, 0.3453, 0.3598], ["N", "4a", 0.0541, 0.9791, 0.0852], ["N", "4a", 0.0693, 0.4643, 0.9357], ["N", "4a", 0.0712, 0.7414, 0.2165], ["N", "4a", 0.0761, 0.2418, 0.7912], ["N", "4a", 0.1229, 0.2565, 0.4729], ["N", "4a", 0.125, 0.7537, 0.5208], ["N", "4a", 0.165, 0.9121, 0.7209], ["N", "4a", 0.1726, 0.4018, 0.2629]], "relaxed_in": "r²SCAN", "starting_structure": "a guess, made by putting other elements into another crystal's structure, and relaxing or resizing it with learned potentials"}, "values": {"mean_charges_e": {"Ba": 1.41, "Ca": 1.49, "Cr": 1.74, "N": -1.52}, "charges_of_unlike_sites_e": {"N1": -1.54, "N2": -1.49, "N3": -1.54, "N4": -1.53, "N5": -1.51, "N6": -1.55, "N7": -1.54, "N8": -1.51}, "mean_basin_volumes_Å3": {"Ba": 24.7, "Ca": 13.0, "Cr": 7.6, "N": 17.6}}, "ground_state": {"method": "r²SCAN", "program": "our DFT code", "energy_above_hull_meV_per_atom": 0, "magnetic_order": "none"}, "run_times": {"this_property": ["Our DFT code, r²SCAN single point with Bader charges (64 atoms, 36 k-points): 60 s on 16 vCPUs (AMD EPYC)."]}}